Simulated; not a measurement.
{"material": "P4/mmm MnIr(110) on P-6m2 InSe(0001)", "family": "metals on semiconductors and insulators", "design": {"substrate": "InSe P-6m2", "film": "MnIr", "fit": 1}, "method": "One abrupt interface between two stoichiometric slabs in vacuum, at 0 K, with the film strained to the substrate. Indices are on the axes of each space group's standard setting. Each crystal was relaxed beforehand in r²SCAN+rVV10 in VASP. The learned potential PET-MAD ranked its faces and endings, and with D3 chose the arrangement, and but for magnetic metals and some other magnets set the film's thinning and inner displacements and each slab's far face, which DFT holds as they are. r²SCAN+rVV10 in our DFT code (PAW, 480 eV, dipole correction) relaxed up to 6 Å on each side of the interface, and the same atoms of each slab alone, for up to three pairs of endings. The values are those of the pair with the highest work of separation less the cost of its two cuts, which is the potential's less what the bare slabs gain in DFT. Band edges are those of the unstrained bulk crystals in HSE06, plus any spin–orbit shift from r²SCAN in VASP, lined up by the atoms' potentials in each slab's middle, and followed to the interface along any field there.", "check_against_measurements": {"summary": "The barriers were compared with published measurements on 249 pairs, whatever face was measured and with a pair's two barriers related by its measured gap, and were 0.45 eV off for electrons and 0.53 for holes (root mean square), with the largest misses on wide gaps. Their differences between two substrates under one metal beat predicting none, though for electrons only narrowly without the gaps of over 5 eV, but those between two metals on one substrate didn't: they were 0.44 eV off against 0.38, though 70% of those measured at 0.2 eV or more had the right sign. The works were compared with those of 62 pairs, mostly from liquid drops on ceramics or glass and then raised by 28% (the median by which the solid metals' calculated surface energies exceed their liquids' measured surface tensions), and were 0.76 J/m² too high on average, most of all on nitrides, SiC and diamond, and their differences were worse than predicting none (1.04 against 0.54 J/m²). The dipole is unchecked. Where two metals' barriers were calculated to differ by 0.65 eV or more, the measured difference was typically a third of that, so a ranking of metals is the calculation's, and may not hold in real contacts. The 25 electron barriers that were calculated at 0.6 eV or less, with 1.5 eV or more for holes, were 0.5 eV too low on average. About a fifth of the library was added after this comparison: most of its magnets, ordered alloys and semimetals, every crystal of over 24 atoms, and those with Pr, Nd or a noble gas. Eleven electron barriers with those metals, seven of them Cr's, were then 0.77 eV off, or 0.43 without Cr on BN, which was 2.2 eV too low. Three more were stopped unfinished.", "properties": {"electron barrier": {"bar": "missed, with an error in a change of substrate of 0.63 eV, against a bar of 0.40 and 1.31 for predicting no change", "least_change_taken_as_resolved": "0.65 eV"}, "hole barrier": {"bar": "missed, with an error in a change of substrate of 0.80 eV, against a bar of 0.40 and 1.71 for predicting no change", "least_change_taken_as_resolved": "0.8 eV"}}, "failed": {"a barrier's change between two metals on one substrate": "an error of 0.44 eV, against a bar of 0.40 and 0.38 for predicting no change", "work of separation": "an error in a change of 1.04 J/m², against a bar of 0.45 and 0.54 for predicting no change"}}, "known_limit": "Against measurements of liquid metals on crystals with a gap, this method's works of separation did worse than predicting no change. They are those of ideal, clean faces, and can be many times the measured ones, above all on diamond, SiC and nitrides.", "warnings": ["r²SCAN often makes a magnetic metal's moments too large, as it may MnIr's.", "Nothing tests how far the two crystals would react in time, or whether this interface could be grown. Other faces, endings or oxygen contents can give very different values."], "caution": "Some of these results are doubtful; see the notes after them.", "substrate": {"formula": "InSe", "space_group": "P-6m2", "lattice_lengths_A": [4.026, 4.026, 16.891], "face": "(0001)", "cells_in_the_ending": 1, "outer_planes_before_relaxing": "Se, In at 1.3 Å", "on_the_relaxed_bare_face": "each element's outermost atom lies at a depth of 0.0 Å for Se and 1.3 Å for In", "hse06_gap_eV": 1.1, "r2scan_rvv10_gap_without_spin_orbit_coupling_eV": 0.79, "spin_orbit_coupling_included": true, "bare_ionisation_energy_eV": 5.66, "bare_electron_affinity_eV": 4.56}, "film": {"formula": "MnIr", "space_group": "P4/mmm", "lattice_lengths_A": [2.728, 2.728, 3.598], "face": "(110)", "cells_in_the_ending": 1, "outer_planes_before_relaxing": "MnIr, MnIr at 1.9 Å", "on_the_relaxed_bare_face": "each element's outermost atom lies at a depth of 0.0 Å for Mn and 0.1 Å for Ir", "note": "The lattice lengths are the unstrained crystal's, and the bare levels the strained film's.", "bare_work_function_eV": 4.87}, "fit": "2 cells of MnIr(110) on 2 of InSe(0001), with [1-10] along [11-20], in 28.1 Å² and 56 atoms; the film is strained by +4.3% and −3.1% in the plane and −0.7% along its normal", "values": {"electron_barrier_eV": 0.07, "hole_barrier_eV": 1.03, "work_of_separation_J_per_m2": 1.25, "shortest_distance_across_A": 2.47, "interface_dipole_eV": 0.24}, "standard_errors": {"electron_barrier_eV": 0.2, "hole_barrier_eV": 0.2, "interface_dipole_eV": 0.2}, "definitions": {"electron_barrier_eV": "The substrate's conduction edge less the Fermi level.", "hole_barrier_eV": "The Fermi level less the substrate's valence edge.", "work_of_separation_J_per_m2": "The energy to part the interface into two relaxed slabs, with the film still strained.", "shortest_distance_across_A": "The shortest distance between an atom of the substrate and one of the film.", "interface_dipole_eV": "How far joining raises the film's levels against the substrate's, from where a common vacuum level puts them.", "standard_errors": "Rough allowances for tied endings, a field in a slab, charge in r²SCAN's bands or a semimetal's gap on the k-mesh. They aren't statistical, and leave out the method's own error."}, "search": ["the learned potential PET-MAD, with D3's dispersion, relaxed 32 placings, and has a work of separation of 1.26 J/m² for this one", "InSe ends, before relaxing and in one cell of its face, in Se, In at 1.3 Å", "MnIr ends, before relaxing and in one cell of its face, in MnIr, MnIr at 1.9 Å", "MnIr's (110) is (100) on the fcc-like axes that are often used for it", "the potential has no spin, and was given V in place of Mn", "in the search, magnetic MnIr kept its bulk's structure throughout"], "other_endings": [], "bonding": "shortest distance across 2.47 Å (Ir–Se, the film's atom first); contacts within 1.17 times their covalent radii and 0.7 Å of both atoms' shortest: Ir–Se 7.1 per nm² at 2.47–2.48 Å, Mn–Se 7.1 per nm² at 2.99–3.02 Å", "magnetism": ["bulk MnIr is antiferromagnetic, with 3.4 µB on Mn, which came lowest from 6 collinear starts in VASP's r²SCAN before it was relaxed, by 252 meV for each magnetic atom; longer and non-collinear orders weren't tried, and the real crystal's may differ", "in our DFT code's spheres, which differ from VASP's, its magnetic atoms nearest the interface have 3.9 µB on Mn, against 4.0 µB on Mn at the bare face; inside the slab they have 3.4 µB on Mn", "MnIr's cells are counted as magnetic ones, and its slab's moments needn't cancel", "with spins started as in the bulk, the joined cell has 0.6 µB, and its parts 0.2"], "moments_of_the_structures_atoms_bohr_magnetons": [0.0, 0.0, 0.0, 0.0, 0.0, 0.0, 0.0, 0.0, 0.0, 0.0, 0.0, 0.0, 0.01, 0.0, -0.0, 0.01, 0.0, 0.0, 0.0, 0.0, 0.0, 0.0, 0.0, 0.0, 0.0, 0.0, 0.0, 0.0, 0.01, 0.0, -0.0, 0.01, 0.12, -3.85, 3.49, 0.09, 0.06, -3.38, 3.41, -0.07, -0.08, -3.49, 3.91, -0.02, 0.12, -3.85, 3.49, 0.09, 0.06, -3.38, 3.42, -0.07, -0.09, -3.5, 3.91, -0.0], "structure": {"cell_A": [[4.026, 0.0, 0.0], [0.0, 6.973, 0.0], [0.0, 0.0, 56.0]], "symbols": "Se In In Se Se In In Se Se In In Se Se In In Se Se In In Se Se In In Se Se In In Se Se In In Se Ir Mn Mn Ir Ir Mn Mn Ir Ir Mn Mn Ir Ir Mn Mn Ir Ir Mn Mn Ir Ir Mn Mn Ir", "substrate_atoms": 32, "positions_from_the_learned_potential_A": [[0.0, 0.01, 6.66], [0.0, 2.33, 7.94], [0.0, 2.32, 10.73], [0.0, 0.0, 11.99], [2.01, 1.16, 15.11], [0.0, 0.0, 16.38], [0.0, 0.0, 19.17], [2.01, 1.16, 20.44], [0.0, 0.0, 23.56], [0.0, 2.32, 24.83], [0.0, 2.32, 27.62], [0.0, 0.0, 28.88], [2.01, 1.16, 32.01], [4.02, 0.0, 33.26], [0.37, 6.93, 36.06], [2.43, 1.12, 37.51], [2.02, 3.49, 6.66], [2.02, 5.82, 7.94], [2.01, 5.81, 10.73], [2.01, 3.49, 11.99], [0.0, 4.65, 15.11], [2.01, 3.49, 16.38], [2.01, 3.49, 19.17], [0.0, 4.65, 20.44], [2.01, 3.49, 23.56], [2.01, 5.81, 24.83], [2.01, 5.81, 27.62], [2.01, 3.49, 28.88], [0.0, 4.65, 32.01], [2.0, 3.48, 33.26], [2.23, 3.41, 36.08], [0.16, 4.62, 37.48], [1.34, 1.67, 49.34], [3.35, 6.9, 49.34], [1.34, 6.9, 47.42], [3.35, 1.67, 47.42], [1.34, 1.67, 45.5], [3.35, 6.9, 45.5], [1.34, 6.9, 43.59], [3.35, 1.67, 43.59], [1.34, 1.67, 41.67], [3.35, 6.9, 41.67], [1.34, 6.9, 39.76], [3.35, 1.67, 39.76], [1.34, 5.16, 49.34], [3.35, 3.42, 49.34], [1.34, 3.42, 47.42], [3.35, 5.16, 47.42], [1.34, 5.16, 45.5], [3.35, 3.42, 45.5], [1.34, 3.42, 43.59], [3.35, 5.16, 43.59], [1.34, 5.16, 41.67], [3.35, 3.42, 41.67], [1.34, 3.42, 39.76], [3.35, 5.16, 39.76]], "relaxed_positions_A": [[0.0, 0.01, 6.66], [0.0, 2.33, 7.94], [0.0, 2.32, 10.73], [0.0, 0.0, 11.99], [2.01, 1.16, 15.11], [0.0, 0.0, 16.38], [0.0, 0.0, 19.17], [2.01, 1.16, 20.44], [0.0, 0.0, 23.56], [0.0, 2.32, 24.83], [0.0, 2.32, 27.62], [0.0, 0.0, 28.88], [2.01, 1.16, 32.01], [4.03, -0.01, 33.29], [0.24, 7.47, 36.07], [2.31, 1.64, 37.54], [2.02, 3.49, 6.66], [2.02, 5.82, 7.94], [2.01, 5.81, 10.73], [2.01, 3.49, 11.99], [0.0, 4.65, 15.11], [2.01, 3.49, 16.38], [2.01, 3.49, 19.17], [0.0, 4.65, 20.44], [2.01, 3.49, 23.56], [2.01, 5.81, 24.83], [2.01, 5.81, 27.62], [2.01, 3.49, 28.88], [0.0, 4.65, 32.01], [2.0, 3.48, 33.27], [1.97, 3.94, 36.06], [-0.08, 5.12, 37.46], [1.23, 1.66, 49.44], [3.24, 6.89, 49.44], [1.23, 6.89, 47.52], [3.24, 1.66, 47.52], [1.23, 1.66, 45.61], [3.24, 6.89, 45.61], [1.23, 6.89, 43.66], [3.23, 1.66, 43.69], [1.19, 1.66, 41.73], [3.24, 6.88, 41.75], [1.23, 6.88, 39.73], [3.24, 1.67, 39.84], [1.23, 5.14, 49.44], [3.24, 3.4, 49.44], [1.23, 3.4, 47.52], [3.24, 5.14, 47.52], [1.23, 5.14, 45.61], [3.24, 3.4, 45.61], [1.23, 3.4, 43.66], [3.25, 5.15, 43.69], [1.26, 5.14, 41.73], [3.24, 3.41, 41.75], [1.22, 3.4, 39.73], [3.24, 5.15, 39.82]], "largest_force_eV_per_A": 0.073}, "notes_on_the_results": {"warnings": ["The Fermi level has reached r²SCAN's own conduction band, whose carriers hold it back, so the barriers are less sure. The edges are read just behind the relaxed atoms."]}, "run_times": ["structure search with the learned potential PET-MAD and D3 (56 atoms): 69 s on 16 vCPUs (AMD EPYC).", "r²SCAN+rVV10 potentials and edges of a bulk crystal in our DFT code (8 atoms): 7 s on 16 vCPUs (AMD EPYC).", "HSE06 band edges of a bulk crystal in our DFT code (8 atoms): 10 s on 16 vCPUs (AMD EPYC).", "r²SCAN+rVV10 relaxation of a slab in our DFT code, 3 runs (24 to 56 atoms): 37 to 939 s each on 16 vCPUs (Intel Xeon).", "r²SCAN+rVV10 single point of a slab in our DFT code (56 atoms): 274 s on 60 vCPUs (Intel Xeon).", "r²SCAN+rVV10 single point of a slab in our DFT code, 2 runs (24 to 32 atoms): 52 to 107 s each on 16 vCPUs (Intel Xeon)."]}